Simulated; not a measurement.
{"material": "amorphous As₄₇Ge₁₁Se₂₅.₆Te₁₆.₄", "family": "chalcogenide glasses", "design": {"Ge": 11, "As": 47, "Sb": 0, "Si": 0, "Ga": 0, "chalcogens": {"Se": 61, "Te": 39}}, "nominal_atomic_percent": {"As": 47, "Ge": 11, "Se": 25.62, "Te": 16.38}, "method": "One small cell of this glass, which a learned potential quenched from the melt. r²SCAN-D3 in the DFT code relaxed the atoms without spin, in a cell whose volume the potential had set, and HSE06 was run on the result. A gap lies between a cell's highest filled and lowest empty levels at Γ. The gap without tail states leaves about four orbitals per hundred atoms out of each band. The formation energy is from the elements' crystals, with no correction. The quench is many orders of magnitude faster than any real melt's, and the glass has no hydrogen or pores, so a deposited film may be denser or lighter. This composition may crystallise or unmix when it is really melted. In tests r²SCAN-D3 lowered the potential's resting cells by 20 to 75 meV/atom, so the potential's structures are approximate.", "check_against_measurements": "None of these values has been checked against measurements.", "atoms_in_the_cell": {"As": 38, "Ge": 9, "Se": 21, "Te": 13}, "shows_crystalline_order": false, "formation_energy_ev_per_atom": 0.028, "r2scan_gap_ev": 0.745, "r2scan_gap_without_tail_states_ev": 1.339, "hse06_gap_ev": 1.108, "hse06_gap_without_tail_states_ev": 1.759, "relaxation": {"converged": true, "steps": 12, "energy_change_ev": -1.689, "largest_force_left_ev_per_angstrom": 0.044}, "structure_from_the_learned_potential": {"cubic_cell_side_angstrom": 13.486, "positions_angstrom": {"As": [[5.071, 7.208, 9.257], [11.204, 12.478, 8.965], [9.021, 11.846, 10.051], [4.432, 13.349, 3.64], [6.35, 4.506, 3.012], [9.826, 11.842, 2.186], [9.553, 6.091, 2.831], [11.852, 11.627, 0.811], [12.366, 11.199, 10.776], [6.106, 10.957, 11.067], [2.087, 8.834, 10.392], [10.975, 2.975, 11.738], [11.121, 1.395, 3.86], [4.805, 3.362, 8.284], [7.654, 5.747, 1.259], [6.889, 7.435, 7.57], [3.641, 5.552, 8.12], [4.366, 3.366, 10.733], [2.61, 5.103, 10.332], [3.442, 8.836, 8.286], [6.752, 9.887, 7.023], [12.248, 0.622, 0.774], [0.52, 6.919, 3.513], [7.768, 1.206, 2.227], [10.776, 8.056, 1.982], [4.358, 7.598, 4.465], [1.861, 7.357, 5.563], [6.32, 7.867, 1.342], [10.966, 10.652, 7.284], [3.268, 5.669, 1.036], [4.111, 10.517, 12.556], [6.909, 12.942, 3.788], [1.279, 4.143, 1.492], [10.364, 1.622, 6.249], [4.016, 5.344, 3.372], [1.26, 0.419, 0.781], [0.365, 10.908, 2.102], [5.108, 10.602, 8.759]], "Ge": [[2.087, 7.662, 1.787], [2.598, 2.336, 7.844], [8.796, 10.064, 8.344], [11.167, 4.535, 1.76], [4.429, 12.605, 7.483], [0.159, 4.283, 7.419], [8.919, 9.604, 1.733], [6.677, 1.171, 5.518], [13.291, 9.232, 3.84]], "Se": [[1.476, 0.994, 3.125], [12.961, 5.377, 0.42], [4.071, 11.636, 5.321], [12.052, 0.807, 11.884], [1.494, 3.125, 5.881], [8.682, 7.827, 9.153], [1.039, 3.338, 9.553], [3.559, 9.188, 2.862], [4.452, 1.859, 5.03], [9.062, 2.133, 10.514], [9.82, 3.113, 0.392], [2.469, 11.144, 10.931], [1.786, 2.564, 13.238], [2.383, 0.019, 8.256], [1.024, 9.642, 5.806], [0.17, 6.625, 7.339], [7.274, 8.942, 3.299], [7.775, 8.969, 13.233], [10.988, 9.022, 4.215], [10.209, 10.35, 11.528], [12.235, 3.511, 3.648]], "Te": [[8.249, 4.359, 9.592], [4.409, 12.901, 0.173], [5.648, 0.065, 11.215], [0.727, 9.124, 0.172], [13.134, 9.088, 9.399], [8.42, 13.006, 0.325], [6.672, 0.414, 7.996], [9.632, 12.279, 5.727], [11.117, 3.982, 7.478], [5.663, 2.536, 1.383], [13.126, 13.208, 4.406], [8.348, 3.119, 5.361], [6.314, 4.957, 11.496]]}}, "structure_relaxed_by_dft": {"cubic_cell_side_angstrom": 13.486, "positions_angstrom": {"As": [[4.941, 7.244, 9.37], [11.207, 12.524, 8.953], [8.988, 11.994, 10.024], [4.538, 0.154, 3.641], [6.296, 4.497, 2.854], [9.777, 11.83, 2.116], [9.529, 6.069, 2.831], [11.826, 11.652, 0.743], [12.292, 11.254, 10.816], [6.05, 10.897, 10.793], [1.913, 8.819, 10.256], [11.063, 3.012, 11.776], [11.033, 1.575, 4.135], [5.079, 3.27, 8.437], [7.696, 5.715, 1.195], [6.891, 7.439, 7.781], [3.731, 5.396, 8.222], [4.561, 3.175, 10.843], [2.714, 4.905, 10.432], [3.32, 8.685, 8.15], [6.681, 9.781, 6.931], [12.219, 0.616, 0.855], [0.351, 6.894, 3.354], [7.851, 1.328, 2.188], [10.722, 8.059, 2.022], [4.127, 7.584, 4.178], [1.89, 7.177, 5.289], [6.318, 7.775, 1.224], [10.925, 10.734, 7.247], [3.113, 5.733, 0.751], [4.08, 10.177, 12.218], [6.982, 13.079, 3.751], [1.234, 4.228, 1.468], [10.533, 1.861, 6.59], [3.956, 5.318, 3.05], [1.234, 0.396, 0.983], [0.306, 10.92, 2.075], [4.951, 10.502, 8.551]], "Ge": [[1.854, 7.66, 1.584], [2.85, 2.298, 7.899], [8.725, 10.187, 8.328], [11.13, 4.511, 1.738], [4.393, 12.544, 7.312], [0.241, 4.403, 7.823], [8.876, 9.603, 1.601], [6.875, 1.242, 5.574], [13.199, 9.204, 3.804]], "Se": [[1.412, 1.064, 3.293], [12.877, 5.236, 0.235], [3.943, 11.771, 5.138], [12.191, 0.857, 11.95], [1.546, 3.3, 6.149], [8.575, 8.041, 9.44], [1.286, 3.062, 9.712], [3.462, 9.136, 2.515], [4.658, 2.054, 5.151], [9.197, 2.094, 10.537], [9.819, 3.105, 0.345], [2.403, 11.122, 10.766], [1.951, 2.497, 13.467], [2.406, 0.008, 8.195], [1.093, 9.411, 5.746], [0.807, 6.564, 8.372], [7.061, 9.153, 3.074], [7.743, 8.908, 13.092], [10.854, 9.069, 4.22], [10.104, 10.44, 11.506], [12.242, 3.59, 3.658]], "Te": [[8.426, 4.404, 9.789], [4.582, 12.259, 0.206], [5.4, 13.454, 11.261], [0.55, 9.226, 0.026], [12.876, 9.037, 9.538], [8.432, 13.095, 0.274], [6.701, 0.076, 7.911], [9.821, 12.498, 5.671], [11.236, 4.471, 7.43], [5.606, 2.444, 1.335], [12.982, 13.257, 4.455], [8.469, 3.259, 5.742], [6.413, 4.871, 11.601]]}}, "run_times": ["a learned potential's quench at 0.5 K/ps in LAMMPS, 4 melts to a run, 4 runs (399 to 401 atoms): 7,235 to 7,463 s each on 4 vCPUs (AMD EPYC).", "a learned potential's quench of 6 small cells in LAMMPS (81 atoms): 299 s on 4 vCPUs (AMD EPYC).", "r²SCAN-D3 relaxation, 6 runs (80 to 82 atoms): 138 to 464 s each on 16 vCPUs (AMD EPYC, Intel Xeon).", "r²SCAN-D3 single point, 6 runs (80 to 82 atoms): 11 to 21 s each on 16 vCPUs (AMD EPYC, Intel Xeon).", "HSE06 single point, 6 runs (80 to 82 atoms): 37 to 116 s each on 16 vCPUs (AMD EPYC, Intel Xeon)."]}